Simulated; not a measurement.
{"material": "Pm-3m NiAl(110) on C2/m Ga₂O₃(100)", "family": "metals on semiconductors and insulators", "design": {"substrate": "Ga2O3", "film": "NiAl", "fit": 1}, "method": "One abrupt interface between two stoichiometric slabs in vacuum, at 0 K, with the film strained to the substrate. Indices are on the axes of each space group's standard setting. Each crystal was relaxed beforehand in r²SCAN+rVV10 in VASP. The learned potential PET-MAD ranked its faces and endings, and with D3 chose the arrangement, and but for magnetic metals and some other magnets set the film's thinning and inner displacements and each slab's far face, which DFT holds as they are. r²SCAN+rVV10 in our DFT code (PAW, 480 eV, dipole correction) relaxed up to 6 Å on each side of the interface, and the same atoms of each slab alone, for up to three pairs of endings. The values are those of the pair with the highest work of separation less the cost of its two cuts, which is the potential's less what the bare slabs gain in DFT. Band edges are those of the unstrained bulk crystals in HSE06, plus any spin–orbit shift from r²SCAN in VASP, lined up by the atoms' potentials in each slab's middle, and followed to the interface along any field there.", "check_against_measurements": {"summary": "The barriers were compared with published measurements on 249 pairs, whatever face was measured and with a pair's two barriers related by its measured gap, and were 0.45 eV off for electrons and 0.53 for holes (root mean square), with the largest misses on wide gaps. Their differences between two substrates under one metal beat predicting none, though for electrons only narrowly without the gaps of over 5 eV, but those between two metals on one substrate didn't: they were 0.44 eV off against 0.38, though 70% of those measured at 0.2 eV or more had the right sign. The works were compared with those of 62 pairs, mostly from liquid drops on ceramics or glass and then raised by 28% (the median by which the solid metals' calculated surface energies exceed their liquids' measured surface tensions), and were 0.76 J/m² too high on average, most of all on nitrides, SiC and diamond, and their differences were worse than predicting none (1.04 against 0.54 J/m²). The dipole is unchecked. Where two metals' barriers were calculated to differ by 0.65 eV or more, the measured difference was typically a third of that, so a ranking of metals is the calculation's, and may not hold in real contacts. The 25 electron barriers that were calculated at 0.6 eV or less, with 1.5 eV or more for holes, were 0.5 eV too low on average. About a fifth of the library was added after this comparison: most of its magnets, ordered alloys and semimetals, every crystal of over 24 atoms, and those with Pr, Nd or a noble gas. Eleven electron barriers with those metals, seven of them Cr's, were then 0.77 eV off, or 0.43 without Cr on BN, which was 2.2 eV too low. Three more were stopped unfinished.", "properties": {"electron barrier": {"bar": "missed, with an error in a change of substrate of 0.63 eV, against a bar of 0.40 and 1.31 for predicting no change", "least_change_taken_as_resolved": "0.65 eV"}, "hole barrier": {"bar": "missed, with an error in a change of substrate of 0.80 eV, against a bar of 0.40 and 1.71 for predicting no change", "least_change_taken_as_resolved": "0.8 eV"}}, "failed": {"a barrier's change between two metals on one substrate": "an error of 0.44 eV, against a bar of 0.40 and 0.38 for predicting no change", "work of separation": "an error in a change of 1.04 J/m², against a bar of 0.45 and 0.54 for predicting no change"}}, "known_limit": "Against measurements of liquid metals on crystals with a gap, this method's works of separation did worse than predicting no change. They are those of ideal, clean faces, and can be many times the measured ones, above all on diamond, SiC and nitrides. Our DFT code often warns that a k-mesh, which is shifted off Γ, lacks the crystal's symmetry. For 107 bulk crystals with that warning, the HSE06 gaps were within 0.1 eV of VASP's. Its effect on the slabs is untested.", "warnings": ["Nothing tests how far the two crystals would react in time, or whether this interface could be grown. Other faces, endings or oxygen contents can give very different values."], "caution": "Some of these results are doubtful; see the notes after them.", "substrate": {"formula": "Ga2O3", "space_group": "C2/m", "lattice_lengths_A": [12.235, 3.04, 5.807], "face": "(100)", "cells_in_the_ending": 1, "outer_planes_before_relaxing": "GaO₂, Ga at 1.0 Å, O₂ at 2.1 Å", "on_the_relaxed_bare_face": "each element's outermost atom lies at a depth of 0.0 Å for O and 0.3 Å for Ga", "hse06_gap_eV": 4.17, "r2scan_rvv10_gap_without_spin_orbit_coupling_eV": 2.97, "spin_orbit_coupling_included": true, "bare_ionisation_energy_eV": 8.14, "bare_electron_affinity_eV": 3.97}, "film": {"formula": "NiAl", "space_group": "Pm-3m", "lattice_lengths_A": [2.857, 2.857, 2.857], "face": "(110)", "cells_in_the_ending": 1, "outer_planes_before_relaxing": "NiAl, NiAl at 2.0 Å", "on_the_relaxed_bare_face": "each element's outermost atom lies at a depth of 0.0 Å for Al and 0.2 Å for Ni", "note": "The lattice lengths are the unstrained crystal's, and the bare levels the strained film's.", "bare_work_function_eV": 4.92}, "fit": "6 cells of NiAl(110) on 4 of Ga₂O₃(100), with [001] along [001], in 70.6 Å² and 232 atoms; the film is strained by +1.6% and +0.3% in the plane and −0.6% along its normal", "values": {"electron_barrier_eV": 0.09, "hole_barrier_eV": 4.08, "work_of_separation_J_per_m2": 1.0, "shortest_distance_across_A": 1.94, "interface_dipole_eV": 0.86}, "standard_errors": {"electron_barrier_eV": 0.2, "hole_barrier_eV": 0.2, "interface_dipole_eV": 0.2}, "definitions": {"electron_barrier_eV": "The substrate's conduction edge less the Fermi level.", "hole_barrier_eV": "The Fermi level less the substrate's valence edge.", "work_of_separation_J_per_m2": "The energy to part the interface into two relaxed slabs, with the film still strained.", "shortest_distance_across_A": "The shortest distance between an atom of the substrate and one of the film.", "interface_dipole_eV": "How far joining raises the film's levels against the substrate's, from where a common vacuum level puts them.", "standard_errors": "Rough allowances for tied endings, a field in a slab, charge in r²SCAN's bands or a semimetal's gap on the k-mesh. They aren't statistical, and leave out the method's own error."}, "search": ["the learned potential PET-MAD, with D3's dispersion, relaxed 32 placings, and has a work of separation of 1.15 J/m² for this one", "Ga₂O₃ ends, before relaxing and in one cell of its face, in GaO₂, Ga at 1.0 Å, O₂ at 2.1 Å", "NiAl ends, before relaxing and in one cell of its face, in NiAl, NiAl at 2.0 Å"], "other_endings": [], "bonding": "shortest distance across 1.94 Å (Al–O, the film's atom first); contacts within 1.17 times their covalent radii and 0.7 Å of both atoms' shortest: Al–O 8.5 per nm² at 1.94–2.04 Å, Ni–Ga 2.8 per nm² at 2.35 Å", "structure": {"cell_A": [[0.0, 5.807, 0.0], [-12.159, 0.0, 0.0], [0.0, 0.0, 48.0]], "symbols": "O O Ga Ga O O Ga Ga O O O O Ga Ga O O Ga Ga O O O O Ga Ga O O Ga Ga O O O O Ga Ga O O Ga Ga O O O O Ga Ga O O Ga Ga O O O O Ga Ga O O Ga Ga O O O O Ga Ga O O Ga Ga O O O O Ga Ga O O Ga Ga O O O O Ga Ga O O Ga Ga O O O O Ga Ga O O Ga Ga O O O O Ga Ga O O Ga Ga O O O O Ga Ga O O Ga Ga O O O O Ga Ga O O Ga Ga O O O O Ga Ga O O Ga Ga O O O O Ga Ga O O Ga Ga O O O O Ga Ga O O Ga Ga O O Ni Al Ni Al Ni Al Ni Al Ni Al Ni Al Ni Al Ni Al Ni Al Ni Al Ni Al Ni Al Ni Al Ni Al Ni Al Ni Al Ni Al Ni Al Ni Al Ni Al Ni Al Ni Al Ni Al Ni Al Ni Al Ni Al Ni Al Ni Al Ni Al Ni Al Ni Al Ni Al Ni Al Ni Al Ni Al Ni Al", "substrate_atoms": 160, "positions_from_the_learned_potential_A": [[-7.6, 1.22, 6.94], [-7.6, 4.52, 6.96], [-9.12, 5.78, 7.22], [-7.6, 2.87, 7.82], [-9.12, 2.85, 8.88], [-9.12, 5.8, 9.11], [-7.6, 5.77, 10.12], [-6.08, 2.96, 10.83], [-7.6, 4.15, 10.96], [-7.6, 1.57, 11.03], [-9.12, 2.75, 12.85], [-6.08, 0.14, 12.94], [-7.6, 1.35, 13.02], [-9.12, 4.34, 13.83], [-7.6, 4.3, 14.86], [-7.6, 1.48, 14.95], [-9.12, 1.44, 15.99], [-7.6, 4.43, 16.79], [-9.12, 5.64, 16.87], [-9.12, 3.03, 16.96], [-7.6, 4.21, 18.79], [-7.6, 1.6, 18.88], [-9.12, 2.81, 18.96], [-7.6, 5.8, 19.77], [-9.12, 5.76, 20.81], [-9.12, 2.94, 20.89], [-7.6, 2.9, 21.93], [-6.08, 0.08, 22.74], [-7.6, 1.29, 22.82], [-7.6, 4.49, 22.9], [-9.06, 5.66, 24.75], [-6.08, 3.04, 25.0], [-7.58, 4.28, 24.91], [-9.04, 1.44, 25.68], [-7.65, 1.42, 26.95], [-7.63, 4.38, 26.92], [-9.18, 4.35, 27.88], [-7.69, 1.44, 28.93], [-9.41, 2.82, 28.93], [-9.42, 0.07, 28.94], [-4.56, 1.22, 6.94], [-4.56, 4.52, 6.96], [-6.08, 5.78, 7.22], [-4.56, 2.87, 7.82], [-6.08, 2.85, 8.88], [-6.08, 5.8, 9.11], [-4.56, 5.77, 10.12], [-3.04, 2.96, 10.83], [-4.56, 4.15, 10.96], [-4.56, 1.57, 11.03], [-6.08, 2.75, 12.85], [-3.04, 0.14, 12.94], [-4.56, 1.35, 13.02], [-6.08, 4.34, 13.83], [-4.56, 4.3, 14.86], [-4.56, 1.48, 14.95], [-6.08, 1.44, 15.99], [-4.56, 4.43, 16.79], [-6.08, 5.64, 16.87], [-6.08, 3.03, 16.96], [-4.56, 4.21, 18.79], [-4.56, 1.6, 18.88], [-6.08, 2.81, 18.96], [-4.56, 5.8, 19.77], [-6.08, 5.76, 20.81], [-6.08, 2.94, 20.89], [-4.56, 2.9, 21.93], [-3.04, 0.08, 22.74], [-4.56, 1.29, 22.82], [-4.56, 4.49, 22.9], [-6.08, 5.68, 24.86], [-3.1, 3.05, 24.82], [-4.58, 4.28, 24.91], [-6.08, 1.44, 25.91], [-4.51, 1.43, 26.95], [-4.52, 4.38, 26.92], [-6.08, 4.35, 27.88], [-4.48, 1.44, 28.93], [-6.08, 2.82, 28.92], [-6.08, 0.06, 28.93], [-1.52, 1.22, 6.94], [-1.52, 4.52, 6.96], [-3.04, 5.78, 7.22], [-1.52, 2.87, 7.82], [-3.04, 2.85, 8.88], [-3.04, 5.8, 9.11], [-1.52, 5.77, 10.12], [-0.0, 2.96, 10.83], [-1.52, 4.15, 10.96], [-1.52, 1.57, 11.03], [-3.04, 2.75, 12.85], [-0.0, 0.14, 12.94], [-1.52, 1.35, 13.02], [-3.04, 4.34, 13.83], [-1.52, 4.3, 14.86], [-1.52, 1.48, 14.95], [-3.04, 1.44, 15.99], [-1.52, 4.43, 16.79], [-3.04, 5.64, 16.87], [-3.04, 3.03, 16.96], [-1.52, 4.21, 18.79], [-1.52, 1.6, 18.88], [-3.04, 2.81, 18.96], [-1.52, 5.8, 19.77], [-3.04, 5.76, 20.81], [-3.04, 2.94, 20.89], [-1.52, 2.9, 21.93], [-0.0, 0.08, 22.74], [-1.52, 1.29, 22.82], [-1.52, 4.49, 22.9], [-3.1, 5.66, 24.75], [-0.0, 3.07, 24.77], [-1.55, 4.24, 24.83], [-3.12, 1.45, 25.68], [-1.54, 1.43, 26.59], [-1.56, 4.38, 26.74], [-2.98, 4.36, 27.88], [-1.41, 1.45, 28.45], [-2.74, 2.82, 28.93], [-2.74, 0.07, 28.94], [-10.64, 1.22, 6.94], [-10.64, 4.52, 6.96], [-0.0, 5.78, 7.22], [-10.64, 2.87, 7.82], [-0.0, 2.85, 8.88], [-0.0, 5.8, 9.11], [-10.64, 5.77, 10.12], [-9.12, 2.96, 10.83], [-10.64, 4.15, 10.96], [-10.64, 1.57, 11.03], [-12.16, 2.75, 12.85], [-9.12, 0.14, 12.94], [-10.64, 1.35, 13.02], [-12.16, 4.34, 13.83], [-10.64, 4.3, 14.86], [-10.64, 1.48, 14.95], [-12.16, 1.44, 15.99], [-10.64, 4.43, 16.79], [-12.16, 5.64, 16.87], [-12.16, 3.03, 16.96], [-10.64, 4.21, 18.79], [-10.64, 1.6, 18.88], [-12.16, 2.81, 18.96], [-10.64, 5.8, 19.77], [-12.16, 5.76, 20.81], [-12.16, 2.94, 20.89], [-10.64, 2.9, 21.93], [-9.12, 0.08, 22.74], [-10.64, 1.29, 22.82], [-10.64, 4.49, 22.9], [-0.0, 5.63, 24.71], [-9.06, 3.05, 24.81], [-10.61, 4.24, 24.83], [-0.0, 1.45, 25.56], [-10.62, 1.43, 26.59], [-10.6, 4.38, 26.74], [-0.0, 4.36, 27.68], [-10.75, 1.45, 28.45], [-12.16, 2.75, 28.56], [-0.0, 0.15, 28.6], [-2.03, 4.35, 40.93], [-4.05, 5.8, 41.06], [-4.05, 4.35, 38.97], [-2.03, 5.8, 39.02], [-2.03, 4.35, 37.01], [-4.06, 5.8, 37.01], [-4.05, 4.35, 35.04], [-2.01, 5.8, 34.99], [-2.02, 4.35, 32.94], [-4.06, 5.8, 33.11], [-4.12, 4.35, 31.3], [-2.16, 5.79, 30.84], [-10.13, 4.35, 40.93], [-0.0, 5.8, 41.06], [-0.0, 4.35, 38.97], [-10.13, 5.8, 39.02], [-10.13, 4.35, 37.01], [-0.0, 5.8, 37.01], [-0.0, 4.35, 34.94], [-10.15, 5.8, 34.99], [-10.13, 4.35, 32.94], [-12.16, 0.0, 32.92], [-12.16, 4.34, 31.07], [-9.99, 5.79, 30.84], [-6.08, 4.35, 40.93], [-8.11, 5.8, 41.06], [-8.11, 4.35, 38.97], [-6.08, 5.8, 39.02], [-6.08, 4.35, 37.01], [-8.11, 5.8, 37.01], [-8.12, 4.35, 35.04], [-6.08, 5.79, 35.04], [-6.08, 4.35, 33.03], [-8.1, 5.8, 33.11], [-8.04, 4.35, 31.3], [-6.08, 5.79, 30.85], [-2.03, 1.44, 40.93], [-4.05, 2.9, 41.06], [-4.05, 1.44, 38.97], [-2.03, 2.9, 39.02], [-2.03, 1.44, 37.01], [-4.06, 2.9, 37.01], [-4.05, 1.44, 35.05], [-2.01, 2.9, 34.99], [-2.04, 1.44, 32.93], [-4.06, 2.9, 33.11], [-4.16, 1.45, 31.28], [-2.16, 2.91, 30.83], [-10.13, 1.44, 40.93], [-0.0, 2.9, 41.06], [-0.0, 1.44, 38.97], [-10.13, 2.9, 39.02], [-10.13, 1.44, 37.01], [-0.0, 2.9, 37.01], [-0.0, 1.44, 34.94], [-10.15, 2.9, 34.99], [-10.11, 1.44, 32.94], [-12.16, 2.89, 32.93], [-12.16, 1.45, 31.02], [-9.99, 2.91, 30.84], [-6.08, 1.44, 40.93], [-8.11, 2.9, 41.06], [-8.11, 1.44, 38.97], [-6.08, 2.9, 39.02], [-6.08, 1.44, 37.01], [-8.11, 2.9, 37.01], [-8.11, 1.44, 35.05], [-6.08, 2.9, 35.04], [-6.08, 1.44, 33.08], [-8.1, 2.9, 33.11], [-7.99, 1.45, 31.28], [-6.08, 2.9, 30.85]], "relaxed_positions_A": [[-7.6, 1.22, 6.94], [-7.6, 4.52, 6.96], [-9.12, 5.78, 7.22], [-7.6, 2.87, 7.82], [-9.12, 2.85, 8.88], [-9.12, 5.8, 9.11], [-7.6, 5.77, 10.12], [-6.08, 2.96, 10.83], [-7.6, 4.15, 10.96], [-7.6, 1.57, 11.03], [-9.12, 2.75, 12.85], [-6.08, 0.14, 12.94], [-7.6, 1.35, 13.02], [-9.12, 4.34, 13.83], [-7.6, 4.3, 14.86], [-7.6, 1.48, 14.95], [-9.12, 1.44, 15.99], [-7.6, 4.43, 16.79], [-9.12, 5.64, 16.87], [-9.12, 3.03, 16.96], [-7.6, 4.21, 18.79], [-7.6, 1.6, 18.88], [-9.12, 2.81, 18.96], [-7.6, 5.8, 19.77], [-9.12, 5.76, 20.81], [-9.12, 2.94, 20.89], [-7.6, 2.9, 21.93], [-6.08, 0.08, 22.74], [-7.6, 1.29, 22.82], [-7.6, 4.49, 22.9], [-9.06, 5.66, 24.72], [-6.08, 3.04, 24.97], [-7.59, 4.27, 24.93], [-9.03, 1.45, 25.69], [-7.65, 1.43, 26.94], [-7.63, 4.38, 26.9], [-9.18, 4.36, 27.88], [-7.71, 1.44, 28.96], [-9.41, 2.82, 28.91], [-9.42, 0.08, 28.93], [-4.56, 1.22, 6.94], [-4.56, 4.52, 6.96], [-6.08, 5.78, 7.22], [-4.56, 2.87, 7.82], [-6.08, 2.85, 8.88], [-6.08, 5.8, 9.11], [-4.56, 5.77, 10.12], [-3.04, 2.96, 10.83], [-4.56, 4.15, 10.96], [-4.56, 1.57, 11.03], [-6.08, 2.75, 12.85], [-3.04, 0.14, 12.94], [-4.56, 1.35, 13.02], [-6.08, 4.34, 13.83], [-4.56, 4.3, 14.86], [-4.56, 1.48, 14.95], [-6.08, 1.44, 15.99], [-4.56, 4.43, 16.79], [-6.08, 5.64, 16.87], [-6.08, 3.03, 16.96], [-4.56, 4.21, 18.79], [-4.56, 1.6, 18.88], [-6.08, 2.81, 18.96], [-4.56, 5.8, 19.77], [-6.08, 5.76, 20.81], [-6.08, 2.94, 20.89], [-4.56, 2.9, 21.93], [-3.04, 0.08, 22.74], [-4.56, 1.29, 22.82], [-4.56, 4.49, 22.9], [-6.08, 5.69, 24.82], [-3.1, 3.04, 24.78], [-4.57, 4.27, 24.93], [-6.08, 1.44, 25.93], [-4.51, 1.43, 26.94], [-4.53, 4.38, 26.9], [-6.08, 4.35, 27.89], [-4.45, 1.44, 28.96], [-6.08, 2.82, 28.92], [-6.08, 0.07, 28.93], [-1.52, 1.22, 6.94], [-1.52, 4.52, 6.96], [-3.04, 5.78, 7.22], [-1.52, 2.87, 7.82], [-3.04, 2.85, 8.88], [-3.04, 5.8, 9.11], [-1.52, 5.77, 10.12], [-0.0, 2.96, 10.83], [-1.52, 4.15, 10.96], [-1.52, 1.57, 11.03], [-3.04, 2.75, 12.85], [0.0, 0.14, 12.94], [-1.52, 1.35, 13.02], [-3.04, 4.34, 13.83], [-1.52, 4.3, 14.86], [-1.52, 1.48, 14.95], [-3.04, 1.44, 15.99], [-1.52, 4.43, 16.79], [-3.04, 5.64, 16.87], [-3.04, 3.03, 16.96], [-1.52, 4.21, 18.79], [-1.52, 1.6, 18.88], [-3.04, 2.81, 18.96], [-1.52, 5.8, 19.77], [-3.04, 5.76, 20.81], [-3.04, 2.94, 20.89], [-1.52, 2.9, 21.93], [0.0, 0.08, 22.74], [-1.52, 1.29, 22.82], [-1.52, 4.49, 22.9], [-3.1, 5.66, 24.72], [0.0, 3.06, 24.74], [-1.55, 4.23, 24.84], [-3.12, 1.45, 25.69], [-1.55, 1.43, 26.59], [-1.57, 4.38, 26.71], [-2.98, 4.36, 27.88], [-1.4, 1.45, 28.46], [-2.75, 2.82, 28.91], [-2.74, 0.08, 28.93], [-10.64, 1.22, 6.94], [-10.64, 4.52, 6.96], [-0.0, 5.78, 7.22], [-10.64, 2.87, 7.82], [-0.0, 2.85, 8.88], [-0.0, 5.8, 9.11], [-10.64, 5.77, 10.12], [-9.12, 2.96, 10.83], [-10.64, 4.15, 10.96], [-10.64, 1.57, 11.03], [-12.16, 2.75, 12.85], [-9.12, 0.14, 12.94], [-10.64, 1.35, 13.02], [-12.16, 4.34, 13.83], [-10.64, 4.3, 14.86], [-10.64, 1.48, 14.95], [-12.16, 1.44, 15.99], [-10.64, 4.43, 16.79], [-12.16, 5.64, 16.87], [-12.16, 3.03, 16.96], [-10.64, 4.21, 18.79], [-10.64, 1.6, 18.88], [-12.16, 2.81, 18.96], [-10.64, 5.8, 19.77], [-12.16, 5.76, 20.81], [-12.16, 2.94, 20.89], [-10.64, 2.9, 21.93], [-9.12, 0.08, 22.74], [-10.64, 1.29, 22.82], [-10.64, 4.49, 22.9], [0.0, 5.64, 24.69], [-9.06, 3.04, 24.78], [-10.61, 4.23, 24.84], [0.0, 1.44, 25.59], [-10.61, 1.43, 26.59], [-10.59, 4.38, 26.71], [0.0, 4.36, 27.66], [-10.76, 1.45, 28.46], [-12.16, 2.75, 28.48], [0.0, 0.15, 28.52], [-2.03, 4.35, 40.97], [-4.05, 5.8, 41.11], [-4.05, 4.35, 39.02], [-2.03, 5.8, 39.07], [-2.03, 4.35, 37.06], [-4.05, 5.8, 37.05], [-4.04, 4.35, 35.07], [-2.01, 5.8, 35.02], [-2.02, 4.35, 32.94], [-4.06, 5.8, 33.12], [-4.11, 4.35, 31.31], [-2.15, 5.81, 30.85], [-10.13, 4.35, 40.97], [0.0, 5.8, 41.11], [0.0, 4.35, 39.02], [-10.13, 5.8, 39.07], [-10.13, 4.35, 37.06], [0.0, 5.8, 37.05], [-0.0, 4.35, 34.99], [-10.15, 5.8, 35.02], [-10.14, 4.35, 32.94], [-12.16, -0.0, 32.97], [-12.16, 4.35, 31.1], [-10.01, 5.81, 30.85], [-6.08, 4.35, 40.97], [-8.11, 5.8, 41.11], [-8.11, 4.35, 39.02], [-6.08, 5.8, 39.07], [-6.08, 4.35, 37.06], [-8.11, 5.8, 37.05], [-8.12, 4.35, 35.07], [-6.08, 5.79, 35.06], [-6.08, 4.35, 33.04], [-8.1, 5.8, 33.12], [-8.05, 4.35, 31.31], [-6.08, 5.8, 30.87], [-2.03, 1.45, 40.97], [-4.05, 2.9, 41.11], [-4.05, 1.45, 39.02], [-2.03, 2.9, 39.07], [-2.03, 1.45, 37.06], [-4.05, 2.9, 37.05], [-4.05, 1.45, 35.08], [-2.01, 2.9, 35.02], [-2.04, 1.45, 32.97], [-4.05, 2.9, 33.12], [-4.15, 1.45, 31.29], [-2.15, 2.89, 30.85], [-10.13, 1.45, 40.97], [0.0, 2.9, 41.11], [0.0, 1.45, 39.02], [-10.13, 2.9, 39.07], [-10.13, 1.45, 37.06], [0.0, 2.9, 37.05], [-0.0, 1.45, 34.97], [-10.15, 2.9, 35.02], [-10.12, 1.45, 32.98], [-12.16, 2.9, 32.97], [-12.16, 1.45, 31.07], [-10.01, 2.89, 30.85], [-6.08, 1.45, 40.97], [-8.11, 2.9, 41.11], [-8.11, 1.45, 39.02], [-6.08, 2.9, 39.07], [-6.08, 1.45, 37.06], [-8.11, 2.9, 37.05], [-8.11, 1.45, 35.08], [-6.08, 2.91, 35.07], [-6.08, 1.45, 33.11], [-8.1, 2.9, 33.12], [-8.01, 1.45, 31.29], [-6.08, 2.9, 30.86]], "largest_force_eV_per_A": 0.035}, "notes_on_the_results": {"warnings": ["The Fermi level has reached r²SCAN's own conduction band, whose carriers hold it back, so the barriers are less sure. The edges are read just behind the relaxed atoms."]}, "run_times": ["structure search with the learned potential PET-MAD and D3 (232 atoms): 474 s on 16 vCPUs (Intel Xeon).", "r²SCAN+rVV10 potentials and edges of a bulk crystal in our DFT code (10 atoms): 6 s on 16 vCPUs (AMD EPYC).", "HSE06 band edges of a bulk crystal in our DFT code (10 atoms): 10 s on 16 vCPUs (AMD EPYC).", "r²SCAN+rVV10 relaxation of a slab in our DFT code, 3 runs (72 to 232 atoms): 148 to 1,070 s each on 16 vCPUs (AMD EPYC).", "r²SCAN+rVV10 single point of a slab in our DFT code (232 atoms): 682 s on 60 vCPUs (Intel Xeon).", "r²SCAN+rVV10 single point of a slab in our DFT code, 2 runs (72 to 160 atoms): 115 to 304 s each on 16 vCPUs (AMD EPYC)."]}